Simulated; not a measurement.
{"series": "Adsorption of ammonia and the primary amines, RNH2, on diamond(100)-(2×1), with one H on each dimer atom", "what_changes": "the group R", "about": "These values are gathered from the members' own records, and the series may have further members that aren't given here. A pair of members is compared in the methods that have both. The methods disagree on it if two put it in opposite orders, each by more than any stated margin, and it's otherwise too close to tell if one is within that margin. Signs are counted likewise. A percentage is null where the mean size is within the margin. Agreement between methods doesn't show that they're right.", "quantities": [{"quantity": "adsorption energy, in eV", "methods_and_checks": ["Plane-wave PAW DFT, with one adsorbate in a periodic slab's cell. A learned potential proposed the poses, r²SCAN+rVV10 relaxed the best, and the other functionals took its lowest structure, which they relaxed again on metals and left as it was elsewhere, so another form may be lower in them. Each value is for the lowest structure found in which the adsorbate stays whole, counted from the clean slab and the free adsorbate, and is negative for binding. A member that reacted in every start, or in effect in its lowest structure, is missing. Reactions weren't searched for and no barrier was calculated, so a member with no remark on a lower product may be only metastable too. Members can also differ in their cell, as each one's coverage shows, and unlike surfaces in their slab's thickness and in how fully they're ended."], "members": [{"member": "NH3", "note": "1.0 per nm²; no bond to the surface; its class is unchecked against measurements", "r²SCAN+rVV10": -0.14, "rev-vdW-DF2": -0.12, "RPBE-D3": -0.15, "HSE06-D3": -0.14, "ωB97M-V": -0.15}, {"member": "BuNH2", "note": "1.0 per nm²; no bond to the surface; its class is unchecked against measurements", "r²SCAN+rVV10": -0.43, "rev-vdW-DF2": -0.38, "RPBE-D3": -0.43, "HSE06-D3": -0.43, "ωB97M-V": -0.51}, {"member": "aniline", "note": "1.0 per nm²; no bond to the surface; its class is unchecked against measurements", "r²SCAN+rVV10": -0.5, "rev-vdW-DF2": -0.43, "RPBE-D3": -0.47, "HSE06-D3": -0.52, "ωB97M-V": -0.6}], "agreement": {"margin": 0.05, "all methods": {"on_each_member's_sign": {"agree": 3, "disagree": 0}, "on_each_pair's_order": {"agree": 2, "disagree": 0, "too_close_to_tell": 1}}, "rev-vdW-DF2 against r²SCAN+rVV10": {"on_each_member's_sign": {"agree": 3, "disagree": 0}, "on_each_pair's_order": {"agree": 2, "disagree": 0, "too_close_to_tell": 1}, "mean_difference": 0.0467, "mean_absolute_difference_as_percent_of_the_mean_size": 13.1, "mean_absolute_difference_in_changes_between_members_as_percent_of_their_mean_size": 13.9}, "RPBE-D3 against r²SCAN+rVV10": {"on_each_member's_sign": {"agree": 3, "disagree": 0}, "on_each_pair's_order": {"agree": 2, "disagree": 0, "too_close_to_tell": 1}, "mean_difference": 0.00667, "mean_absolute_difference_as_percent_of_the_mean_size": 3.7, "mean_absolute_difference_in_changes_between_members_as_percent_of_their_mean_size": 11.1}, "HSE06-D3 against r²SCAN+rVV10": {"on_each_member's_sign": {"agree": 3, "disagree": 0}, "on_each_pair's_order": {"agree": 3, "disagree": 0}, "mean_difference": -0.00667, "mean_absolute_difference_as_percent_of_the_mean_size": 1.9, "mean_absolute_difference_in_changes_between_members_as_percent_of_their_mean_size": 5.6}, "ωB97M-V against r²SCAN+rVV10": {"on_each_member's_sign": {"agree": 3, "disagree": 0}, "on_each_pair's_order": {"agree": 3, "disagree": 0}, "mean_difference": -0.0633, "mean_absolute_difference_as_percent_of_the_mean_size": 17.8, "mean_absolute_difference_in_changes_between_members_as_percent_of_their_mean_size": 25.0}}}]}